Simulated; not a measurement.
{"property": "local vibrational modes of a defect", "host": "α-quartz SiO₂", "formula": "SiO2", "defect": "Ge on a site of Si paired with an interstitial O", "symbol": "Ge_Si–O_i", "charge": "-2", "space_group_of_the_host": "P3_221", "series": ["Local modes of an interstitial O paired with another defect, in α-quartz SiO₂", "Local modes of Ge_Si–O_i in α-quartz SiO₂, by charge", "Local modes of Ge_Si–O_i(-2) across hosts"], "method": "Every value is calculated by DFT, and not measured, in the plane-wave PAW program VASP 6.6.1, and is in the meta-GGA r²SCAN unless it's under another method's name. The cell has 72 sites, on the lattice of r²SCAN in our DFT code, with one mean-value k-point, a cutoff of 500 eV and the PAW files Ge_d, O_GW_new and Si. Its charge has a uniform background, and its forces no correction for that. Each run began with a rough one in PBEsol, from neutral atoms, whose mismatch in charge can set off a BRMIX warning there. The form and spin that it starts from were the lowest at this charge in HSE06, in a search of many sites, shapes and spins in our DFT code, on an earlier build, in which this charge is stable for some Fermi levels. That leaves out states whose carrier spreads into the host's bands. Such a search misses a lower form in about 4% of cases. r²SCAN relaxed that start, and moved the light atom (O#1) by ±0.02 Å along three axes. The other force constants began as the perfect supercell's in r²SCAN, with guessed springs for new bonds. Those that a local mode needs were then calculated, by further moves along it, until at least 95% of it lay along calculated moves. That analysis is by our own code. To compare methods, the screened hybrid HSE06 and the GGAs PBEsol and RPBE were each set to relax the defect in that cell, and to move one light atom there along its stiffest axis. All keep that one lattice. Each method's own would change its values. There is no dispersion term, spin–orbit coupling, temperature or zero-point expansion of the lattice.", "lab_check": "For modes of heavier atoms, r²SCAN passed a check against 45 measured lines in semiconductors, with none in an oxide. It found no mode for one. Its harmonic values of the rest were 2.0% off on average and 9% at worst, and its changes between defects in one host were 8% off, with the right sign in 269 of the 270 that were over 3%. HSE06 was about 2% off, and PBEsol and RPBE 3 to 4% too low. Over both H and heavier atoms, 45 isotope shifts were 4.6% off. Most of the measured lines were read in abstracts, reviews and tables, and no mode in a gap of the host's bands was among them.", "known_error": "In 95 defects in oxides, nitrides and other crystals with wide gaps, a cell of about twice this size changed local modes by 0.5% on average and 2.6% at most, but for one that relaxed otherwise. A 2×2×2 k-mesh changed those of about 120 defects by 0.2% on average and 3% at most. Harder PAW files at 950 eV changed 115 defects' modes by 0.5% on average and 7% at most. Moving every atom changed three defects' by at most 0.2%. A mode near a band's edge can count as local in one cell and not in another, and one can be missed if it's weakly localised, above all in a gap, or if it lies mostly on a displaced neighbour. Under 1,000 cm⁻¹ HSE06's values, which come from its forces, are now and then rough. ", "definitions": "A local mode here lies outside the perfect crystal's phonon bands (over 1% above their top, or in a gap and 2.5% clear of them), and has at least 30% of its kinetic energy on the light atoms and their neighbours. The defect's other atoms may have modes of their own, which are given apart, and only where they were calculated and lie over 2% above the bands. The point group is that of the atoms within about 3 Å of the defect, to 0.05 Å. Modes that it makes degenerate are given as one, at their mean, since the cell's shape and its k-points can split them, and can lower the point group too. Wavenumbers are harmonic unless they're called anharmonic, and are for each element's commonest isotope. Whether a mode shows in infrared absorption or Raman scattering isn't calculated. A light atom's force constants and own wavenumbers are with every other atom held, along its three principal axes, and aren't lines of a spectrum. Its quartiles are those of the wavenumbers among which its kinetic energy along that axis is shared once all atoms move. Inside the host's bands these are rough, since they rest mostly on the perfect crystal's force constants, and are no sharp lines. A small v is a vacancy.", "structure_in_r²SCAN": {"shape": "One O lies between the sites, with 2 Si at 1.57 to 1.75 Å. One Ge lies 0.41 Å from a 4-fold site of Si, with 5 O at 1.78 to 1.86 Å. One O lies between the sites, with 1 Si at 1.66 Å and 1 Ge at 1.86 Å. A 2-fold site of O is empty, 1.11 Å from the O, 3.15 Å from the Ge and 1.38 Å from the O.", "point_group": "C1", "atoms_Å": {"O#1": "0.000 0.000 0.000", "Si#2": "-0.325 -0.249 1.611", "Ge#3": "1.859 -0.017 0.115", "O#4": "-4.383 -0.722 0.597", "O#5": "-2.032 -0.101 1.265", "O#6": "1.444 -0.374 1.808"}, "largest_force_left_eV/Å": 0.006}, "electrons_in_r²SCAN": {"net_spin_μB": 0, "least_gap_within_one_spin_at_the_k_point_eV": 5.22, "energies_of_other_net_spins_above_it_unrelaxed_eV": {"2 μB": 5.73}}, "top_of_the_host's_phonon_bands_in_r²SCAN": "1226 cm⁻¹, from the force constants of a perfect cell of 144 sites. Those lack the long-range field of the longest longitudinal optical waves, which may lie higher, or in a gap. Without that field a gap among the optical bands can also close, and a mode in it then isn't listed.", "local_modes": "In r²SCAN none was found about O#1, whose motion is shared among the host's own modes, or only weakly localised.", "light_atoms_in_r²SCAN": [{"atom": "O#1", "neighbours_Å": {"Si#2": 1.662, "Ge#3": 1.862}, "angle_between_them_°": 98, "principal_axes": [{"axis": "-0.18 -0.16 0.97", "force_constant_eV/Å²": 31.8, "own_wavenumber_cm⁻¹": 736, "quartiles_cm⁻¹": [610, 790, 830]}, {"axis": "-0.98 0.04 -0.18", "force_constant_eV/Å²": 24.0, "own_wavenumber_cm⁻¹": 638, "quartiles_cm⁻¹": [640, 680, 720]}, {"axis": "0.01 0.99 0.17", "force_constant_eV/Å²": 4.47, "own_wavenumber_cm⁻¹": 276, "quartiles_cm⁻¹": [130, 220, 320]}]}], "own_wavenumber_of_O#1_along_its_stiffest_axis": {"by_method_cm⁻¹": {"r²SCAN": 736, "HSE06": 745, "PBEsol": 713, "RPBE": 709}, "methods'_range_as_%_of_their_mean": 5.0}, "bonds_by_method_Å": {"O#1–Si#2": {"r²SCAN": 1.662, "HSE06": 1.657, "PBEsol": 1.672, "RPBE": 1.678}}, "host_crystal": {"primitive_cell_Å": ["4.9192 0.0000 0.0000", "-2.4596 4.2602 0.0000", "0.0000 0.0000 5.4160"], "supercell_matrices": {"72 sites": [[-1, -2, -1], [1, 2, -1], [2, 0, -1]]}}, "run_times": ["r²SCAN relaxation, force constants and local modes, in VASP, in the small cell (73 atoms): 1,887 s on 16 vCPUs (AMD EPYC).", "HSE06 relaxation and displacements, in VASP, in the small cell (73 atoms): 2,965 s on 16 vCPUs (AMD EPYC).", "PBEsol relaxation and displacements, in VASP, in the small cell (73 atoms): 294 s on 16 vCPUs (Intel Xeon).", "RPBE relaxation and displacements, in VASP, in the small cell (73 atoms): 2,555 s on 16 vCPUs (AMD EPYC).", "r²SCAN single point at another spin, in VASP, in the small cell (73 atoms): 146 s on 16 vCPUs (AMD EPYC)."]}